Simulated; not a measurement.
{"title": "Diffusion of Sb through hexagonal NbN, as an interstitial", "series": ["Guests in hexagonal NbN, between the sites", "Sb in conducting nitrides, between the sites"], "method": "Plane-wave PAW DFT in our DFT code, in a neutral periodic cell of the ideal crystal, of fixed size, at 0 K, with no zero-point energy or spin–orbit coupling. The learned potentials PET-MAD-S 1.6 and PET-OMat-S 1.0 proposed starting structures, and give none of the values. r²SCAN relaxed them with quicker settings: a 2×2×2 k-mesh, a smearing of 0.2 eV, coarser grids, larger cores for a host's late metals, and plane waves that fade out around 390 eV. r²SCAN's energies are single points at those structures, on a 6×6×6 mesh (interpolated from a coarser one) with that cutoff at 510 eV and a search for lower electronic and magnetic states, and are extrapolated from a smearing of 0.1 eV to none. PBEsol, RPBE and optB86b-vdW gave single points on the coarse mesh, with spin only where r²SCAN has moments and with those structures stretched to each one's own lattice, and take r²SCAN's correction for the mesh.", "search": "As the barrier was high, each potential led a search of its own. In the one that is kept, the potential found 26 forms and tried 198 paths between them. Over both, r²SCAN made 122 relaxations, screened the saddles that could matter by single points, and made 134 climbing-image elastic bands, from bent starts. No saddle's vibrations were calculated. The search lets the guest push out a host atom that stays near, but adds no other defect to the ideal crystal. This is diffusion through the perfect lattice, while in a real film grain boundaries are often much faster.", "definitions": "The migration barrier is the highest saddle of the lowest path found on which the guest can travel without end, over the defect's lowest form. The highest saddle over the guest's own element is the solution energy plus the barrier. The guest comes from rhombohedral Sb. A relaxation volume is by how much the defect would swell the crystal at a fixed shape (which the bulk modulus also assumes), and directions are on the conventional cell's three axes.", "known_errors": "Interstitials' barriers in compounds haven't been checked against measurements. In tests, a final mesh 1.6 times as dense moved 9 barriers by 0.01 eV on average (0.4% of their size, and 0.03 eV at most), and 21 vacancies' formation energies by 0.03 eV on average (1.4% of their size, and 0.13 eV at most). Cells of twice the size moved 14 barriers by 0.09 eV on average (3.0% of their size, and 0.39 eV at most), and 12 vacancies' formation energies by 0.07 eV on average (2.3% of their size, and 0.29 eV at most). VASP in our DFT code's place moved 7 barriers by 0.01 eV on average (0.3% of their size, and 0.02 eV at most), and 4 vacancies' formation energies by 0.01 eV on average (0.3% of their size, and 0.02 eV at most). The search can miss a lower path or form. Of 53 routes that a test searched again, twice as hard and with other potentials, 4 ended with a saddle or a resting form over 0.1 eV lower, and 2 with one that much higher, by up to 23% of the barrier. ", "doubts": ["Some of these results are doubtful; see the notes after them."], "host": {"name": "hexagonal NbN", "structure": "WC type", "space_group": "P-6m2 (187)", "r²SCAN lattice constants, Å": [2.953, 2.953, 2.876], "r²SCAN bulk modulus, GPa": 332, "supercell": "128 sites, at least 11.5 Å from their images", "formation energy, eV per atom": {"r²SCAN": -1.33, "PBEsol": -1.33, "RPBE": -0.95, "optB86b-vdW": -1.34}, "r²SCAN mean Bader charges, e": {"Nb": 1.59, "N": -1.59}, "r²SCAN chemical potentials, in eV from the pure elements'": {"Nb-rich": {"Nb": 0.0, "N": -2.66}, "N-rich": {"Nb": -2.66, "N": 0.0}}}, "values": {"migration barrier, eV": {"r²SCAN": 4.04, "PBEsol": 3.89, "RPBE": 3.75, "optB86b-vdW": 3.81}, "solution energy, eV": {"r²SCAN": 13.62, "PBEsol": 13.21, "RPBE": 12.69, "optB86b-vdW": 13.23}, "highest saddle over the guest's own element, eV": {"r²SCAN": 17.66, "PBEsol": 17.1, "RPBE": 16.44, "optB86b-vdW": 17.03}, "directions": "That barrier is for travel within the (0 0 1) plane or any equivalent.", "migration barrier in all three dimensions (an upper bound), eV": {"r²SCAN": 4.22, "PBEsol": 4.15, "RPBE": 4.13, "optB86b-vdW": 4.07}, "with the guest never resting on a host atom's site": {"lowest such form over the lowest of all, eV": {"r²SCAN": 2.12, "PBEsol": 2.1, "RPBE": 1.92, "optB86b-vdW": 2.07}, "migration barrier from that form, eV": {"r²SCAN": 2.35, "PBEsol": 2.41, "RPBE": 2.46, "optB86b-vdW": 2.3}}, "agreement": "r²SCAN, PBEsol, RPBE and optB86b-vdW put the migration barrier from 3.75 to 4.04 eV, a spread of 7% of r²SCAN's value."}, "rates": {"about": "Each is log₁₀ of a rate in s⁻¹, as ν exp(−E/kT) with that functional's energy. ν is 6.4 THz, the frequency in a sine-shaped well of the limiting hop's r²SCAN height, length and mass. That leaves out the entropy and the number of equivalent hops, which can add two or more decades, and an error of 0.1 eV is 0.75 decades at 400 °C.", "one interstitial's passages over the highest saddle": {"100 °C": {"r²SCAN": -41.7, "PBEsol": -39.7, "RPBE": -37.8, "optB86b-vdW": -38.6}, "400 °C": {"r²SCAN": -17.4, "PBEsol": -16.3, "RPBE": -15.2, "optB86b-vdW": -15.7}, "800 °C": {"r²SCAN": -6.2, "PBEsol": -5.5, "RPBE": -4.8, "optB86b-vdW": -5.1}}}, "the lowest form, in r²SCAN": {"form": "The guest is on a site of N, 0.07 Å from its centre. Empty or shared site: N (2.9 Å from the guest). An atom of N (3.0 Å from the guest) lies off the sites, 1.3 Å from an atom of N. An atom of N (3.0 Å from the guest) lies off the sites, 1.3 Å from an atom of N.", "guest's nearest atoms' distances, Å": {"Nb": [2.46, 2.46, 2.47, 2.47, 2.47, 2.47], "N": [2.95, 2.97, 2.97, 2.98, 2.98, 3.0, 3.03, 3.05, 3.06]}, "guest's Bader charge, e": -0.64, "guest's Bader volume, Å³": 17.5, "guest's moment, μB": 0.0, "relaxation volume, Å³": 33.2, "atoms around the guest (x y z from it, Å)": "Nb 1.50 0.97 -1.70; Nb 1.50 0.97 1.70; Nb -0.07 -1.92 -1.55; Nb -0.07 -1.92 1.55; Nb -1.69 0.93 -1.55; Nb -1.69 0.93 1.55; N 1.44 2.57 0.00; N 2.90 0.00 -0.65; N 2.90 0.00 0.65; N -0.08 0.00 -2.98; N -0.08 0.00 2.98; N 1.42 -2.64 0.00; N -1.59 2.58 0.00; N -1.56 -2.63 0.00; N -3.06 0.01 0.00"}, "the highest saddle, in r²SCAN": {"on a hop in which": "an atom of N moves 1.61 Å, the guest moves 1.42 Å and an atom of Nb moves 1.4 Å", "guest's nearest atoms' distances, Å": {"N": [2.05, 2.28], "Nb": [2.38, 2.41, 2.61]}, "guest's Bader charge, e": 0.24, "guest's Bader volume, Å³": 16.1, "guest's moment, μB": 0.0, "relaxation volume, Å³": 32.4, "atoms around the guest (x y z from it, Å)": "N 1.90 -0.77 0.00; N -2.19 -0.20 -0.59; Nb -0.72 0.83 -2.11; Nb -0.64 1.14 2.02; Nb 0.95 -2.16 1.10; N -0.59 2.56 -0.61; Nb 2.47 0.83 1.08; N 0.96 -0.24 2.65; Nb 0.96 -1.92 -1.85; N -0.55 -2.80 -0.44; Nb -2.05 -1.88 1.01; Nb 2.43 0.67 -1.83; N -2.12 -0.26 2.55; Nb -2.05 -1.88 -1.90; N 2.40 2.40 -0.43; N 0.94 -0.17 -3.30"}, "path": {"about": "Energies here are r²SCAN's with the quicker settings, over form A, which is the lowest with the final ones. These hops can be repeated without end, and each round advances the guest by 2.56 Å along [2 1 0] on average.", "forms": {"A": {"energy, eV": 0.0, "form": "The guest is on a site of N, 0.07 Å from its centre. Empty or shared site: N (2.9 Å from the guest). An atom of N (3.0 Å from the guest) lies off the sites, 1.3 Å from an atom of N. An atom of N (3.0 Å from the guest) lies off the sites, 1.3 Å from an atom of N."}, "B": {"energy, eV": 0.07, "form": "The guest is on a site of N, 0.02 Å from its centre. An atom of N (2.1 Å from the guest) lies off the sites, 1.9 Å from an atom of Nb."}, "C": {"energy, eV": 0.39, "form": "The guest is on a site of N, 0.07 Å from its centre. Empty or shared site: N (2.8 Å from the guest). An atom of N (2.9 Å from the guest) lies off the sites, 1.34 Å from an atom of N. An atom of N (2.9 Å from the guest) lies off the sites, 1.34 Å from an atom of N."}, "D": {"energy, eV": 2.16, "form": "The guest lies off the sites, 0.93 Å from the nearest. Empty or shared sites: Nb (0.9 Å from the guest), Nb (3.7 Å from the guest). An atom of Nb (2.4 Å from the guest) lies off the sites, 2.01 Å from an atom of N. An atom of Nb (4.8 Å from the guest) lies off the sites, 1.94 Å from an atom of N."}}, "hops": [{"from": "A", "to": "B", "in which": "an atom of N moves 1.94 Å", "top, eV": 2.98}, {"from": "B", "to": "C", "in which": "an atom of N moves 1.71 Å", "top, eV": 2.01}, {"from": "C", "to": "B", "in which": "an atom of N moves 1.71 Å", "top, eV": 2.01}, {"from": "B", "to": "D", "in which": "an atom of N moves 1.61 Å, the guest moves 1.42 Å and an atom of Nb moves 1.4 Å", "top, eV": 4.04}, {"from": "D", "to": "D", "in which": "the guest moves 0.75 Å, an atom of Nb moves 0.68 Å and an atom of Nb moves 0.65 Å", "top, eV": 3.94}, {"from": "D", "to": "B", "in which": "an atom of N moves 1.61 Å, the guest moves 1.42 Å and an atom of Nb moves 1.4 Å", "top, eV": 4.04}, {"from": "B", "to": "A", "in which": "an atom of N moves 1.94 Å", "top, eV": 2.98}]}, "notes_on_the_results": {"doubts": ["The search stopped with hops still untried that might give a lower path."]}, "run_times": ["r²SCAN relaxation of the perfect supercell, in our DFT code (128 atoms): 78 s on 16 vCPUs (AMD EPYC).", "r²SCAN single points at the full cutoff, on the fine mesh with a search for lower electronic states, and on the coarse mesh, in our DFT code (128 atoms): 542 s on 16 vCPUs (AMD EPYC).", "single points in PBEsol, RPBE, optB86b-vdW, in our DFT code (128 atoms): 111 s on 8 vCPUs (AMD EPYC).", "relaxations of a reference crystal or molecule in each functional, in our DFT code, 8 runs (1 to 6 atoms): 7 to 54 s each on 8 vCPUs (AMD EPYC).", "a search for forms and paths with the learned potential PET-OMat-S 1.0, which only proposes structures, 2 runs (129 atoms): 3,385 to 6,188 s each on 8 vCPUs (AMD EPYC, Intel Xeon).", "a stretch of the search for the lowest path, which is many r²SCAN relaxations and elastic bands, in our DFT code, 2 runs (129 atoms): 2,292 to 2,624 s each on one H100.", "a search for forms and paths with the learned potential PET-MAD-S 1.6, which only proposes structures (129 atoms): 4,014 s on 8 vCPUs (Intel Xeon).", "r²SCAN single points at the full cutoff, on the fine mesh with a search for lower electronic states, and on the coarse mesh, in our DFT code, 9 runs (129 atoms): 31 to 55 s each on one H100.", "single points in PBEsol, RPBE, optB86b-vdW, in our DFT code (129 atoms): 75 s on one H100."]}